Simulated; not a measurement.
{"series": "Thermal ALD from Mo(PF3)6 and SiH3Cl", "what_changes": "the film or its face", "about": "These values are gathered from the members' own records, and the series may have further members that aren't given here. A pair of members is compared in the methods that have both. The methods disagree on it if two put it in opposite orders, each by more than any stated margin, and it's otherwise too close to tell if one is within that margin. Signs are counted likewise. A percentage is null where the mean size is within the margin. Agreement between methods doesn't show that they're right.", "quantities": [{"quantity": "the width of the film's window of self-limited growth up to 400 °C, in K (25 for each temperature in it)", "methods_and_checks": ["Our own mean-field simulations of thermal ALD on one face of the film, every 25 °C from 50 to 650 °C, with rate constants from plane-wave DFT: rev-vdW-DF2's structures and vibrations, and each functional's single points. Doses are 10 Pa of the precursor for 2 s and 100 Pa of each co-reactant for 10 s. optB88-vdW is close kin to rev-vdW-DF2, and RPBE has no dispersion, which can give a molecule a false barrier to landing. The model has only the film's own surface and buries free carbon only where a quantity says so, so it can miss the decomposition that ends a real window. It assumes that by-products never return, so that an uphill cycle can run, that a dose of Si or B limits itself, and that just one layer of a compound film can react in a cycle, and mixes freely. It also assumes that H and a co-reactant's own species don't crowd the precursor's, though in DFT's layers they do. Many windows rest on that, so a note gives rev-vdW-DF2's value with shared crowding where it differs. Each cycle has its own list of steps, whose choice can change a carbon-bearing precursor's growth hundreds of times, and decide whether there is any. A full layer can jam, since a step's products need their whole size in it, which can give a false lack of growth. Growth can be very sensitive to those sizes: making one residue 7% smaller cut one cycle's a hundredfold, and giving fragments that differ only in H their own sizes, in place of one, moved some onsets by over 200 K, in several functionals alike. Growth counts as the film's where it's near its composition, the precursor doesn't go on depositing with its residues, and no one foreign solid stays favoured, with over one atom a nm² of its foreign elements on the face, through all the doses (in unlimited growth, the precursor's) of the last cycle, or of most of the last ones where they swing. One usually is after some dose, so a real film may be impure. Growth doesn't count as self-limited where a longer dose of the precursor, or of a co-reactant with Al or Zn, was found to raise the deposit steeply, to several layers. All four functionals put every checked deposition from a halide, a carbonyl or RuO4 too far uphill, by about half of its enthalpy's mean size, so a lack of growth, or etching, may be false even where they agree. This model missed our pass mark against published processes (70% of each outcome right, and temperatures within 50 K, better than guessing their median and 75% in order). So did an earlier version, whose cases guided its changes. It ran at its own doses, on flat faces, and is fitted to no case, but wasn't built blind to any. Growth counted, self-limited or not, at any temperature that the paper tried, unless one foreign solid stayed favoured. The figures are rev-vdW-DF2's. Its new cases are too few for a pass. Of 6 processes that grew the metal, it grew it in 3, but all of those are just old cases with one more dose. In 6 that grew an oxide or a nitride, it grew no metal, but nothing else either. For 7 precursors, its temperatures of decomposition were a mean 219 K from the published ones (42% of the absolute temperature; +162 K with its sign), or 120 K (23%; +40 K) if their carbon can become graphite, against 85 K for guessing their median. Many of the published ones are only upper bounds, and one is disputed. On the old cases, which are no test of the changes, it grew the metal in 19 of the 24 that did (RPBE in 4, and rev-vdW-DF2 in 2 if every adsorbate crowds every other), and wrongly in 3 of the 11 that didn't. It was off by 78 K (16%; +58 K) in 18 lowest reported temperatures of growth, against 47 K for guessing, and by 267 K (50%; +255 K) in 8 of decomposition, or 126 K (24%; +37 K) with graphite, against 86 K. Temperatures outside 50 to 650 °C count as those ends, and without graphite 9 of the 15 precursors didn't decompose below 650 °C. Most of the processes that grew the metal burn the ligands of Ru, Rh or Ir, and none confirms the model's growth from a chloride, or of a silicide or an aluminide. The model also missed our pass mark on published processes for Co, Cu, Ni, Pt, W and four nitrides, with no silicide or aluminide among them. They were listed beforehand, but the model was then changed after runs on closely related cycles, and a few weren't calculated. In rev-vdW-DF2 it grew the metal in 13 of 15 that did (7 if every adsorbate crowds every other, and 4 in RPBE), though two of those were only a Cu precursor's own decomposition. The count stayed at 13 until more of nitrogen's steps were added, which made it 14, but that came after these results had been seen, so the gain is no test. It grew the metal in just 2 of 12 more that had been set aside as poorer tests. It grew a conducting nitride in 2 of 10 that did, and only from 450 °C. Of 28 that gave an oxide, another nitride or nothing, it wrongly grew the conductor in 11 (4 with that crowding), and nothing in 14. With O₂ or O₃ as the only co-reactant, all 12 processes of Co, Cu, Ni and W really gave oxides, but it gave the metal in 7. It was off by a mean 122 K (23% of the absolute temperature; +89 K with its sign) in 11 lowest reported temperatures of growth, most of all on the nitrides, against 79 K for guessing their median. In 11 temperatures of decomposition, many only bounds and none on Cu or Ni, it was off by 264 K (51%; +264 K), or 135 K (26%; +84 K) with graphite, against 66 K. Those figures count as 650 °C the 2 that didn't grow below that, and the 7 that didn't decompose (1 with graphite)."], "members": [{"member": "Mo₃Si(110)", "rev-vdW-DF2": 0.0, "r²SCAN+rVV10": 0.0, "optB88-vdW": 0.0, "RPBE": 0.0}, {"member": "hexagonal MoSi₂(10-11)", "rev-vdW-DF2": 0.0, "r²SCAN+rVV10": 0.0, "optB88-vdW": 0.0, "RPBE": 0.0}, {"member": "tetragonal MoSi₂(110)", "rev-vdW-DF2": 0.0, "r²SCAN+rVV10": 0.0, "optB88-vdW": 0.0, "RPBE": 0.0}, {"member": "tetragonal MoSi₂(112)", "note": "Near or below the simulated amounts of Si*, DFT's layers rebuild the face or react, so their saturation is unsure, and a real face may go on reacting.", "rev-vdW-DF2": 0.0, "r²SCAN+rVV10": 0.0, "optB88-vdW": 0.0, "RPBE": 0.0}], "agreement": {"margin": 25.0, "all methods but RPBE": {"on_each_member's_sign": {"agree": 0, "disagree": 0, "too_close_to_tell": 4}, "on_each_pair's_order": {"agree": 0, "disagree": 0, "too_close_to_tell": 6}}, "all methods": {"on_each_member's_sign": {"agree": 0, "disagree": 0, "too_close_to_tell": 4}, "on_each_pair's_order": {"agree": 0, "disagree": 0, "too_close_to_tell": 6}}, "r²SCAN+rVV10 against rev-vdW-DF2": {"on_each_member's_sign": {"agree": 0, "disagree": 0, "too_close_to_tell": 4}, "on_each_pair's_order": {"agree": 0, "disagree": 0, "too_close_to_tell": 6}, "mean_difference": 0.0, "mean_absolute_difference_as_percent_of_the_mean_size": null, "mean_absolute_difference_in_changes_between_members_as_percent_of_their_mean_size": null}, "optB88-vdW against rev-vdW-DF2": {"on_each_member's_sign": {"agree": 0, "disagree": 0, "too_close_to_tell": 4}, "on_each_pair's_order": {"agree": 0, "disagree": 0, "too_close_to_tell": 6}, "mean_difference": 0.0, "mean_absolute_difference_as_percent_of_the_mean_size": null, "mean_absolute_difference_in_changes_between_members_as_percent_of_their_mean_size": null}, "RPBE against rev-vdW-DF2": {"on_each_member's_sign": {"agree": 0, "disagree": 0, "too_close_to_tell": 4}, "on_each_pair's_order": {"agree": 0, "disagree": 0, "too_close_to_tell": 6}, "mean_difference": 0.0, "mean_absolute_difference_as_percent_of_the_mean_size": null, "mean_absolute_difference_in_changes_between_members_as_percent_of_their_mean_size": null}}}]}